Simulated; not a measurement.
{"film": "CoSi2", "about": "The clean faces of a conductor for atomic layer deposition.", "method": "Plane-wave PAW DFT, with no Hubbard U or spin–orbit coupling. rev-vdW-DF2 made the structures, and the other functionals are single points on those. Each energy had a search for lower electronic states, and is extrapolated to no smearing. optB88-vdW is close kin to rev-vdW-DF2, so their agreement shows little, and RPBE has no dispersion, which leaves layered and molecular crystals strained or unbound. Each slab is at least 12 Å thick, with the same ending on both sides and its middle held, and was shaken and relaxed in the face's smallest cell, so no larger reconstruction was searched. optB88-vdW and RPBE have spin on a slab only where rev-vdW-DF2 found a moment. Only up to nine faces with the smallest cells were tried, and none whose two sides can't be alike. Surface energies are at the middle of the range of chemical potentials, whose limits are where the film lies beside its neighbours among the solids that were calculated, by each functional's static energies. The indices are those of a cell with sides of 5.349, 5.349 and 5.349 Å.", "lab_check": "These surface energies and work functions haven't been checked against measurements.", "crystal_in_rev-vdW-DF2": {"space_group": "Fm-3m (225)", "cell_of_the_indices": {"a_Å": 5.349, "b_Å": 5.349, "c_Å": 5.349, "alpha": 90.0, "beta": 90.0, "gamma": 90.0}}, "Si-poor_and_rich_neighbours": {"rev-vdW-DF2": ["CoSi", "Si"], "r²SCAN+rVV10": ["CoSi", "Si"], "optB88-vdW": ["CoSi", "Si"], "RPBE": ["CoSi", "Si"]}, "faces": [{"face": "(111), ending 1", "outer_planes_as_cut_with_their_depths_in_Å": "Si 0.0; Co 0.8; Si 1.5; Si 3.1", "cell_in_Å²": 12.4, "surface_energy_in_J/m²": {"rev-vdW-DF2": 1.64, "r²SCAN+rVV10": 1.91, "optB88-vdW": 1.51, "RPBE": 1.3}, "work_function_in_eV": {"rev-vdW-DF2": 5.22, "r²SCAN+rVV10": 5.26, "optB88-vdW": 5.23, "RPBE": 4.97}, "largest_move_in_rev-vdW-DF2_in_Å": 0.07}, {"face": "(331), ending 1", "outer_planes_as_cut_with_their_depths_in_Å": "Si 0.0; Co 0.3; Si 0.6; Si 1.2", "cell_in_Å²": 31.2, "surface_energy_in_J/m²": {"rev-vdW-DF2": 1.84, "r²SCAN+rVV10": 2.11, "optB88-vdW": 1.7, "RPBE": 1.47}, "work_function_in_eV": {"rev-vdW-DF2": 5.06, "r²SCAN+rVV10": 5.03, "optB88-vdW": 5.07, "RPBE": 4.78}, "largest_move_in_rev-vdW-DF2_in_Å": 0.12}, {"face": "(110)", "outer_planes_as_cut_with_their_depths_in_Å": "CoSi2 0.0; CoSi2 1.9; CoSi2 3.8; CoSi2 5.7", "cell_in_Å²": 20.2, "surface_energy_in_J/m²": {"rev-vdW-DF2": 1.9, "r²SCAN+rVV10": 2.18, "optB88-vdW": 1.76, "RPBE": 1.52}, "work_function_in_eV": {"rev-vdW-DF2": 5.11, "r²SCAN+rVV10": 5.06, "optB88-vdW": 5.12, "RPBE": 4.81}, "largest_move_in_rev-vdW-DF2_in_Å": 0.04}, {"face": "(311), ending 3", "outer_planes_as_cut_with_their_depths_in_Å": "Si 0.0; Si 0.8; Co 1.2; Si 1.6", "cell_in_Å²": 23.7, "surface_energy_in_J/m²": {"rev-vdW-DF2": 1.9, "r²SCAN+rVV10": 2.17, "optB88-vdW": 1.82, "RPBE": 1.57}, "rev-vdW-DF2_at_the_Si-poor_and_rich_limits": [1.95, 1.84], "work_function_in_eV": {"rev-vdW-DF2": 4.87, "r²SCAN+rVV10": 4.84, "optB88-vdW": 4.89, "RPBE": 4.63}, "largest_move_in_rev-vdW-DF2_in_Å": 0.15}, {"face": "(221), ending 2", "outer_planes_as_cut_with_their_depths_in_Å": "Si2 0.0; Co 0.4; Si2 0.9; Co 1.3", "cell_in_Å²": 42.9, "surface_energy_in_J/m²": {"rev-vdW-DF2": 1.91, "r²SCAN+rVV10": 2.22, "optB88-vdW": 1.79, "RPBE": 1.56}, "rev-vdW-DF2_at_the_Si-poor_and_rich_limits": [1.94, 1.88], "work_function_in_eV": {"rev-vdW-DF2": 5.21, "r²SCAN+rVV10": 5.23, "optB88-vdW": 5.23, "RPBE": 4.97}, "largest_move_in_rev-vdW-DF2_in_Å": 0.18}, {"face": "(210), ending 2", "outer_planes_as_cut_with_their_depths_in_Å": "Si2 0.0; Co 0.6; Si2 1.2; Co 1.8", "cell_in_Å²": 32.0, "surface_energy_in_J/m²": {"rev-vdW-DF2": 1.95, "r²SCAN+rVV10": 2.24, "optB88-vdW": 1.85, "RPBE": 1.59}, "rev-vdW-DF2_at_the_Si-poor_and_rich_limits": [1.99, 1.91], "work_function_in_eV": {"rev-vdW-DF2": 5.1, "r²SCAN+rVV10": 5.07, "optB88-vdW": 5.12, "RPBE": 4.84}, "largest_move_in_rev-vdW-DF2_in_Å": 0.11}, {"face": "(100), ending 2", "outer_planes_as_cut_with_their_depths_in_Å": "Si2 0.0; Co 1.3; Si2 2.7; Co 4.0", "cell_in_Å²": 14.3, "surface_energy_in_J/m²": {"rev-vdW-DF2": 1.99, "r²SCAN+rVV10": 2.28, "optB88-vdW": 1.96, "RPBE": 1.68}, "rev-vdW-DF2_at_the_Si-poor_and_rich_limits": [2.08, 1.89], "work_function_in_eV": {"rev-vdW-DF2": 4.94, "r²SCAN+rVV10": 4.86, "optB88-vdW": 4.96, "RPBE": 4.68}, "largest_move_in_rev-vdW-DF2_in_Å": 0.02}, {"face": "(111), ending 3", "outer_planes_as_cut_with_their_depths_in_Å": "Si 0.0; Si 1.5; Co 2.3; Si 3.1", "cell_in_Å²": 12.4, "surface_energy_in_J/m²": {"rev-vdW-DF2": 2.0, "r²SCAN+rVV10": 2.4, "optB88-vdW": 1.93, "RPBE": 1.71}, "rev-vdW-DF2_at_the_Si-poor_and_rich_limits": [2.11, 1.89], "work_function_in_eV": {"rev-vdW-DF2": 5.57, "r²SCAN+rVV10": 5.66, "optB88-vdW": 5.6, "RPBE": 5.39}, "largest_move_in_rev-vdW-DF2_in_Å": 0.15}, {"face": "(331), ending 3", "outer_planes_as_cut_with_their_depths_in_Å": "Si 0.0; Si 0.6; Co 0.9; Si 1.2", "cell_in_Å²": 31.2, "surface_energy_in_J/m²": {"rev-vdW-DF2": 2.03, "r²SCAN+rVV10": 2.37, "optB88-vdW": 1.91, "RPBE": 1.67}, "rev-vdW-DF2_at_the_Si-poor_and_rich_limits": [2.07, 1.98], "work_function_in_eV": {"rev-vdW-DF2": 5.3, "r²SCAN+rVV10": 5.32, "optB88-vdW": 5.32, "RPBE": 5.06}, "largest_move_in_rev-vdW-DF2_in_Å": 0.2}, {"face": "(211)", "outer_planes_as_cut_with_their_depths_in_Å": "CoSi2 0.0; CoSi2 1.1; CoSi2 2.2; CoSi2 3.3", "cell_in_Å²": 35.0, "surface_energy_in_J/m²": {"rev-vdW-DF2": 2.06, "r²SCAN+rVV10": 2.37, "optB88-vdW": 1.91, "RPBE": 1.7}, "work_function_in_eV": {"rev-vdW-DF2": 5.0, "r²SCAN+rVV10": 4.95, "optB88-vdW": 5.02, "RPBE": 4.71}, "largest_move_in_rev-vdW-DF2_in_Å": 0.18}, {"face": "(311), ending 1", "outer_planes_as_cut_with_their_depths_in_Å": "Si 0.0; Co 0.4; Si 0.8; Si 1.6", "cell_in_Å²": 23.7, "surface_energy_in_J/m²": {"rev-vdW-DF2": 2.2, "r²SCAN+rVV10": 2.53, "optB88-vdW": 2.03, "RPBE": 1.81}, "work_function_in_eV": {"rev-vdW-DF2": 5.06, "r²SCAN+rVV10": 4.99, "optB88-vdW": 5.08, "RPBE": 4.76}, "largest_move_in_rev-vdW-DF2_in_Å": 0.13}, {"face": "(221), ending 1", "outer_planes_as_cut_with_their_depths_in_Å": "Co 0.0; Si2 0.4; Co 0.9; Si2 1.3", "cell_in_Å²": 42.9, "surface_energy_in_J/m²": {"rev-vdW-DF2": 2.21, "r²SCAN+rVV10": 2.52, "optB88-vdW": 2.02, "RPBE": 1.81}, "rev-vdW-DF2_at_the_Si-poor_and_rich_limits": [2.18, 2.24], "work_function_in_eV": {"rev-vdW-DF2": 4.83, "r²SCAN+rVV10": 4.72, "optB88-vdW": 4.85, "RPBE": 4.5}, "largest_move_in_rev-vdW-DF2_in_Å": 0.24, "magnetic_in": ["r²SCAN+rVV10"]}, {"face": "(310)", "outer_planes_as_cut_with_their_depths_in_Å": "CoSi2 0.0; CoSi2 0.8; CoSi2 1.7; CoSi2 2.5", "cell_in_Å²": 45.2, "surface_energy_in_J/m²": {"rev-vdW-DF2": 2.3, "r²SCAN+rVV10": 2.61, "optB88-vdW": 2.14, "RPBE": 1.9}, "work_function_in_eV": {"rev-vdW-DF2": 4.82, "r²SCAN+rVV10": 4.69, "optB88-vdW": 4.84, "RPBE": 4.49}, "largest_move_in_rev-vdW-DF2_in_Å": 0.22, "magnetic_in": ["r²SCAN+rVV10"]}, {"face": "(331), ending 2", "outer_planes_as_cut_with_their_depths_in_Å": "Co 0.0; Si 0.3; Si 0.9; Co 1.2", "cell_in_Å²": 31.2, "surface_energy_in_J/m²": {"rev-vdW-DF2": 2.41, "r²SCAN+rVV10": 2.75, "optB88-vdW": 2.2, "RPBE": 2.0}, "rev-vdW-DF2_at_the_Si-poor_and_rich_limits": [2.37, 2.46], "work_function_in_eV": {"rev-vdW-DF2": 4.8, "r²SCAN+rVV10": 4.64, "optB88-vdW": 4.82, "RPBE": 4.44}, "largest_move_in_rev-vdW-DF2_in_Å": 0.23, "magnetic_in": ["r²SCAN+rVV10"]}, {"face": "(210), ending 1", "outer_planes_as_cut_with_their_depths_in_Å": "Co 0.0; Si2 0.6; Co 1.2; Si2 1.8", "cell_in_Å²": 32.0, "surface_energy_in_J/m²": {"rev-vdW-DF2": 2.49, "r²SCAN+rVV10": 2.83, "optB88-vdW": 2.29, "RPBE": 2.06}, "rev-vdW-DF2_at_the_Si-poor_and_rich_limits": [2.45, 2.53], "work_function_in_eV": {"rev-vdW-DF2": 4.63, "r²SCAN+rVV10": 4.46, "optB88-vdW": 4.65, "RPBE": 4.24}, "largest_move_in_rev-vdW-DF2_in_Å": 0.13, "magnetic_in": ["r²SCAN+rVV10"]}, {"face": "(311), ending 2", "outer_planes_as_cut_with_their_depths_in_Å": "Co 0.0; Si 0.4; Si 1.2; Co 1.6", "cell_in_Å²": 23.7, "surface_energy_in_J/m²": {"rev-vdW-DF2": 2.55, "r²SCAN+rVV10": 2.89, "optB88-vdW": 2.33, "RPBE": 2.12}, "rev-vdW-DF2_at_the_Si-poor_and_rich_limits": [2.49, 2.61], "work_function_in_eV": {"rev-vdW-DF2": 4.35, "r²SCAN+rVV10": 4.17, "optB88-vdW": 4.38, "RPBE": 3.96}, "largest_move_in_rev-vdW-DF2_in_Å": 0.19}, {"face": "(100), ending 1", "outer_planes_as_cut_with_their_depths_in_Å": "Co 0.0; Si2 1.3; Co 2.7; Si2 4.0", "cell_in_Å²": 14.3, "surface_energy_in_J/m²": {"rev-vdW-DF2": 2.99, "r²SCAN+rVV10": 3.39, "optB88-vdW": 2.73, "RPBE": 2.53}, "rev-vdW-DF2_at_the_Si-poor_and_rich_limits": [2.9, 3.08], "work_function_in_eV": {"rev-vdW-DF2": 4.25, "r²SCAN+rVV10": 3.93, "optB88-vdW": 4.28, "RPBE": 3.77}, "largest_move_in_rev-vdW-DF2_in_Å": 0.11, "magnetic_in": ["r²SCAN+rVV10"]}, {"face": "(111), ending 2", "outer_planes_as_cut_with_their_depths_in_Å": "Co 0.0; Si 0.8; Si 2.3; Co 3.1", "cell_in_Å²": 12.4, "surface_energy_in_J/m²": {"rev-vdW-DF2": 3.1, "r²SCAN+rVV10": 3.56, "optB88-vdW": 2.76, "RPBE": 2.61}, "rev-vdW-DF2_at_the_Si-poor_and_rich_limits": [2.99, 3.2], "work_function_in_eV": {"rev-vdW-DF2": 4.48, "r²SCAN+rVV10": 4.23, "optB88-vdW": 4.5, "RPBE": 4.04}, "largest_move_in_rev-vdW-DF2_in_Å": 0.08}], "lowest": {"rev-vdW-DF2": "(111), ending 1", "r²SCAN+rVV10": "(111), ending 1", "optB88-vdW": "(111), ending 1", "RPBE": "(111), ending 1"}, "lowest_slab_in_rev-vdW-DF2": {"cell": {"a_Å": 3.782, "b_Å": 3.782, "c_Å": 27.0, "alpha": 90.0, "beta": 90.0, "gamma": 120.0}, "fractional_positions": "Si 0.0002 0.0001 0.2249; Co 0.3336 0.6669 0.2504; Si 0.6667 0.3334 0.2795; Si 0.3333 0.6667 0.3356; Co 0.6666 0.3332 0.3654; Si 0.9997 0.9999 0.3936; Si 0.6667 0.3333 0.4510; Co 0.0000 0.0000 0.4796; Si 0.3333 0.6667 0.5082; Si 0.9995 0.9999 0.5655; Co 0.3328 0.6666 0.5938; Si 0.6660 0.3333 0.6236; Si 0.3328 0.6670 0.6797; Co 0.6660 0.3339 0.7088; Si 0.9993 0.0003 0.7343"}, "run_times": ["rev-vdW-DF2 relaxation of a slab, 18 runs (13 to 48 atoms): 16 to 106 s each on 16 vCPUs (AMD EPYC).", "rev-vdW-DF2 single point, with a search for lower electronic states, 18 runs (13 to 48 atoms): 30 to 105 s each on 16 vCPUs (AMD EPYC).", "r²SCAN+rVV10 single point, with a search for lower electronic states, 18 runs (13 to 48 atoms): 52 to 375 s each on 16 vCPUs (AMD EPYC).", "optB88-vdW single point, with a search for lower electronic states, 18 runs (13 to 48 atoms): 9 to 28 s each on 16 vCPUs (AMD EPYC).", "RPBE single point, with a search for lower electronic states, 18 runs (13 to 48 atoms): 7 to 20 s each on 16 vCPUs (AMD EPYC)."]}